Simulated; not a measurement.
{"material": "amorphous Sb₂₅Ge₁₀Se₅₁.₄S₁₃.₇", "family": "chalcogenide glasses", "design": {"Ge": 10, "As": 0, "Sb": 25, "Si": 0, "Ga": 0, "chalcogens": {"Se": 79, "S": 21}}, "nominal_atomic_percent": {"Sb": 25, "Ge": 10, "Se": 51.35, "S": 13.65}, "method": "One small cell of this glass. Two learned potentials were used, both NEPs fitted to r²SCAN-D3. The second is the first, fitted further with 1,739 structures of Sb with S, Se or Te. The second quenched this cell from the melt, at the density of its own larger glasses. The first's quench, which is also among the runs, only gave the glass's own record its density. r²SCAN-D3 in the DFT code relaxed the atoms without spin, with the volume held, and HSE06 was run on the result. A gap lies between a cell's highest filled and lowest empty levels at Γ. The gap without tail states leaves about four orbitals per hundred atoms out of each band. The formation energy is from the elements' crystals, with no correction. The quench is many orders of magnitude faster than any real melt's, and the glass has no hydrogen or pores, so a deposited film may be denser or lighter. This composition may crystallise or unmix when it is really melted. The potentials' structures are approximate, which can leave the gaps a little too narrow, and the second's haven't been compared with measurements.", "check_against_measurements": "None of these values has been checked against measurements.", "atoms_in_the_cell": {"Ge": 8, "S": 11, "Sb": 20, "Se": 41}, "shows_crystalline_order": false, "formation_energy_ev_per_atom": -0.186, "r2scan_gap_ev": null, "r2scan_gap_without_tail_states_ev": 1.737, "hse06_gap_ev": null, "hse06_gap_without_tail_states_ev": 2.231, "relaxation": {"converged": true, "largest_force_left_ev_per_angstrom": 0.055}, "structure_from_the_learned_potential": {"cubic_cell_side_angstrom": 13.488, "positions_angstrom": {"Ge": [[9.74, 8.598, 2.463], [5.661, 6.451, 7.266], [1.325, 10.558, 11.073], [6.71, 4.081, 10.411], [13.059, 2.627, 6.353], [2.696, 4.036, 6.502], [4.597, 11.086, 11.314], [9.487, 5.681, 6.768]], "S": [[11.282, 3.216, 5.084], [2.864, 10.813, 12.682], [12.102, 5.015, 12.07], [7.631, 6.792, 6.227], [12.976, 3.783, 8.255], [1.271, 3.219, 5.004], [7.788, 3.008, 8.791], [4.632, 8.285, 7.388], [1.719, 6.694, 3.331], [1.956, 6.004, 7.342], [12.627, 4.654, 2.183]], "Sb": [[10.826, 5.526, 0.715], [5.976, 1.754, 5.663], [11.903, 2.256, 2.331], [6.457, 5.44, 2.388], [2.523, 8.358, 4.996], [0.278, 10.253, 3.027], [8.834, 12.384, 3.593], [9.492, 8.739, 8.777], [9.832, 3.062, 10.283], [3.469, 7.258, 1.699], [5.64, 11.535, 5.963], [8.028, 10.57, 11.894], [0.2, 7.487, 10.592], [3.112, 4.032, 10.094], [0.773, 4.278, 13.074], [1.065, 13.314, 1.022], [4.611, 13.467, 2.595], [8.096, 1.215, 0.237], [6.332, 13.448, 9.811], [11.536, 11.915, 10.002]], "Se": [[2.908, 10.22, 3.123], [5.401, 7.556, 3.463], [7.432, 6.824, 0.349], [4.803, 4.777, 5.654], [3.135, 2.345, 8.093], [10.96, 6.761, 5.242], [12.714, 1.364, 13.487], [9.616, 8.57, 11.33], [4.987, 2.779, 11.374], [13.028, 9.476, 12.151], [9.432, 0.781, 11.493], [7.724, 9.014, 1.214], [4.18, 4.787, 1.292], [12.888, 0.295, 6.835], [6.601, 11.016, 3.578], [9.312, 12.536, 1.034], [5.817, 12.875, 12.348], [9.427, 6.437, 3.473], [7.471, 13.285, 6.604], [6.519, 1.711, 3.1], [9.434, 3.315, 6.291], [5.842, 6.161, 9.668], [3.938, 0.034, 5.205], [0.193, 9.459, 5.478], [11.036, 0.406, 8.298], [11.777, 9.938, 8.302], [11.54, 8.083, 1.04], [1.326, 2.579, 11.205], [9.465, 2.939, 1.761], [2.026, 6.478, 12.199], [8.008, 11.45, 9.401], [2.784, 1.641, 1.683], [0.069, 12.829, 3.39], [10.339, 10.247, 4.053], [10.201, 6.169, 8.965], [0.574, 12.609, 10.181], [4.209, 12.022, 9.175], [5.89, 9.151, 11.378], [2.014, 8.995, 9.464], [8.397, 4.385, 12.023], [13.23, 5.825, 7.36]]}}, "structure_relaxed_by_dft": {"cubic_cell_side_angstrom": 13.488, "positions_angstrom": {"Ge": [[9.926, 8.613, 2.379], [5.563, 6.524, 7.14], [1.394, 10.587, 10.978], [6.47, 4.054, 10.327], [12.889, 2.759, 6.413], [2.524, 4.2, 6.483], [4.769, 11.193, 11.387], [9.318, 5.626, 6.704]], "S": [[11.016, 2.949, 5.15], [2.917, 11.059, 12.557], [11.932, 4.688, 12.176], [7.525, 6.804, 6.1], [12.858, 3.878, 8.362], [0.995, 3.495, 5.003], [7.712, 2.94, 8.869], [4.693, 8.485, 7.093], [1.643, 7.107, 2.654], [1.86, 6.119, 7.439], [12.647, 4.635, 2.281]], "Sb": [[10.793, 5.467, 0.854], [5.784, 1.717, 5.793], [12.056, 2.26, 2.519], [6.319, 5.527, 2.168], [2.746, 8.019, 4.76], [0.588, 10.256, 3.209], [9.008, 12.304, 3.807], [9.355, 8.709, 8.781], [9.777, 3.129, 10.444], [3.505, 7.587, 1.165], [5.304, 11.393, 5.793], [8.224, 10.604, 11.917], [13.426, 7.621, 10.907], [2.828, 3.963, 10.045], [0.62, 3.973, 13.104], [1.146, 13.272, 1.237], [4.503, 0.017, 2.588], [8.383, 1.112, 0.43], [6.509, 13.446, 9.724], [11.705, 11.778, 9.852]], "Se": [[3.267, 10.321, 3.419], [5.369, 7.699, 3.111], [7.749, 6.934, 0.312], [4.554, 4.957, 5.499], [2.996, 2.398, 7.915], [10.896, 6.522, 5.167], [12.726, 1.207, 0.21], [9.698, 8.53, 11.311], [4.768, 2.735, 11.257], [13.134, 9.834, 12.337], [9.834, 0.89, 11.777], [7.907, 9.102, 1.181], [4.286, 5.134, 0.654], [13.154, 0.487, 6.975], [6.683, 11.066, 3.61], [9.567, 12.431, 1.283], [6.023, 12.92, 12.404], [9.342, 6.482, 3.373], [7.115, 13.158, 6.756], [6.422, 1.652, 3.222], [9.318, 3.203, 6.541], [5.581, 6.111, 9.506], [3.732, 0.101, 5.177], [0.5, 9.256, 5.562], [11.067, 0.187, 8.086], [11.699, 9.725, 8.212], [11.765, 7.955, 1.083], [1.149, 2.357, 11.097], [9.567, 2.78, 2.048], [1.718, 6.283, 12.296], [8.404, 11.635, 9.443], [2.763, 1.755, 1.8], [0.257, 12.843, 3.646], [10.546, 10.186, 4.052], [10.148, 6.156, 8.828], [0.772, 12.423, 9.671], [4.361, 12.044, 9.2], [6.045, 9.235, 11.436], [1.959, 8.72, 9.66], [8.083, 4.269, 12.076], [13.087, 5.981, 7.747]]}}, "notes_on_the_results": {"why_null": "Values of r2scan_gap_ev and hse06_gap_ev that aren't known to be sound are left out."}, "run_times": ["the first learned potential's quench at 0.5 K/ps in LAMMPS, 4 melts to a run, 4 runs (399 to 401 atoms): 5,250 to 5,300 s each on 4 vCPUs (AMD EPYC).", "the second learned potential's quench at 0.5 K/ps in LAMMPS, 16 melts to a run: 8,022 s on 16 vCPUs (AMD EPYC).", "the second learned potential's quench of small cells in LAMMPS, 6 cells to a run: 122 s on 8 vCPUs (AMD EPYC).", "r²SCAN-D3 relaxation of the atoms in the DFT code, 6 cells to a run: 381 s on 16 vCPUs (Intel Xeon).", "HSE06 single point, 6 cells to a run: 488 s on 16 vCPUs (Intel Xeon).", "r²SCAN-D3 single point, 6 cells to a run: 83 s on 16 vCPUs (Intel Xeon)."]}